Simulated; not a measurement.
{"material": "Fm-3m MgSe(100) on P2₁3 ZrOS(110)", "family": "junctions of semiconductors and insulators", "design": {"substrate": "ZrOS", "film": "MgSe", "fit": 1}, "method": "One abrupt interface between two stoichiometric slabs in vacuum, at 0 K, with the film strained to the substrate. Indices are on the axes of each space group's standard setting. Each crystal was relaxed beforehand in r²SCAN+rVV10 in VASP. The learned potential PET-MAD ranked its faces and endings, and with D3 chose the arrangement, and but for magnetic metals and some other magnets set the film's thinning and inner displacements and each slab's far face, which DFT holds as they are. r²SCAN+rVV10 in our DFT code (PAW, 480 eV, dipole correction) relaxed up to 6 Å on each side of the interface, and the same atoms of each slab alone, for up to three pairs of endings. The values are those of the pair with the highest work of separation less the cost of its two cuts, which is the potential's less what the bare slabs gain in DFT. Band edges are those of the unstrained bulk crystals in HSE06, plus any spin–orbit shift from r²SCAN in VASP, lined up by the atoms' potentials in each slab's middle, and followed to the interface along any field there.", "check_against_measurements": {"summary": "The valence offsets were compared with published measurements on 103 pairs, whatever face was measured, and the conduction offsets on 40, many of them derived from measured gaps. They were 0.91 and 0.93 eV off (root mean square). Half of the valence offsets were within 0.38 eV, but 19 missed by over 1 eV, and the worst by 3.9 eV. Sorted afterwards, those with a face that is said to be made neutral by a partly filled plane, or with a warning of a field, did no better than predicting no change, and those with a gap of over 6 eV were about 1.2 eV off. The work and the dipole are unchecked. About a fifth of the library was added after this comparison: most of its magnets, ordered alloys and semimetals, every crystal of over 24 atoms, and those with Pr, Nd or a noble gas.", "properties": {"valence offset": {"bar": "missed, with a mean error in a change of 0.92 eV, against a bar of 0.35 and 1.76 for predicting no change", "least_change_taken_as_resolved": "0.95 eV"}, "conduction offset": {"bar": "missed, with a mean error in a change of 0.70 eV, against a bar of 0.35 and 1.42 for predicting no change", "least_change_taken_as_resolved": "0.95 eV"}}}, "known_limit": "Our DFT code often warns that a k-mesh, which is shifted off Γ, lacks the crystal's symmetry. For 107 bulk crystals with that warning, the HSE06 gaps were within 0.1 eV of VASP's. Its effect on the slabs is untested.", "warnings": ["Nothing tests how far the two crystals would react in time, or whether this interface could be grown. Other faces, endings or oxygen contents can give very different values."], "caution": "Some of these results are doubtful; see the notes after them.", "substrate": {"formula": "ZrOS", "space_group": "P2_13", "lattice_lengths_A": [5.708, 5.708, 5.708], "face": "(110)", "cells_in_the_ending": 1, "outer_planes_before_relaxing": "S, ZrOS at 0.7 Å, ZrO at 1.3 Å, ZrO at 2.0 Å", "on_the_relaxed_bare_face": "each element's outermost atom lies at a depth of 0.0 Å for S, 0.8 Å for O and 1.0 Å for Zr", "hse06_gap_eV": 3.48, "r2scan_rvv10_gap_without_spin_orbit_coupling_eV": 2.82, "spin_orbit_coupling_included": true, "bare_ionisation_energy_eV": 7.02, "bare_electron_affinity_eV": 3.54}, "film": {"formula": "MgSe", "space_group": "Fm-3m", "lattice_lengths_A": [5.451, 5.451, 5.451], "face": "(100)", "cells_in_the_ending": 1, "outer_planes_before_relaxing": "MgSe, MgSe at 2.7 Å", "on_the_relaxed_bare_face": "each element's outermost atom lies at a depth of 0.0 Å for Se and 0.2 Å for Mg", "note": "The lattice lengths are the unstrained crystal's, and the bare levels the strained film's.", "hse06_gap_eV": 2.54, "r2scan_rvv10_gap_without_spin_orbit_coupling_eV": 2.47, "spin_orbit_coupling_included": true, "bare_ionisation_energy_eV": 5.49, "bare_electron_affinity_eV": 2.95}, "fit": "6 cells of MgSe(100) on 2 of ZrOS(110), with [011] along [1-10], in 92.2 Å² and 204 atoms; the film is strained by +4.7% and −1.3% in the plane and −0.8% along its normal", "values": {"valence_offset_eV": 1.17, "conduction_offset_eV": 0.22, "work_of_separation_J_per_m2": 0.86, "shortest_distance_across_A": 2.0, "interface_dipole_eV": -0.36, "alignment": "staggered (type II), with the lower conduction edge in ZrOS and the higher valence edge in MgSe"}, "standard_errors": {}, "definitions": {"valence_offset_eV": "The film's valence edge less the substrate's.", "conduction_offset_eV": "The film's conduction edge less the substrate's.", "work_of_separation_J_per_m2": "The energy to part the interface into two relaxed slabs, with the film still strained.", "shortest_distance_across_A": "The shortest distance between an atom of the substrate and one of the film.", "interface_dipole_eV": "How far joining raises the film's levels against the substrate's, from where a common vacuum level puts them."}, "search": ["the learned potential PET-MAD, with D3's dispersion, relaxed 32 placings, and has a work of separation of 0.93 J/m² for this one", "ZrOS ends, before relaxing and in one cell of its face, in S, ZrOS at 0.7 Å, ZrO at 1.3 Å, ZrO at 2.0 Å", "MgSe ends, before relaxing and in one cell of its face, in MgSe, MgSe at 2.7 Å"], "other_endings": [], "bonding": "shortest distance across 2.00 Å (Mg–O, the film's atom first); contacts within 1.17 times their covalent radii and 0.7 Å of both atoms' shortest: Mg–O 2.2 per nm² at 2.00–2.08 Å, Mg–S 3.3 per nm² at 2.42–2.61 Å, Se–Zr 5.4 per nm² at 2.66–3.39 Å, Mg–Zr 1.1 per nm² at 3.40 Å", "structure": {"cell_A": [[0.0, 8.072, 0.0], [-11.416, 0.0, 0.0], [0.0, 0.0, 51.2]], "symbols": "S Zr O S Zr O O Zr Zr O S S S Zr O S Zr O O Zr Zr O S S S Zr O S Zr O O Zr Zr O S S S Zr O S Zr O O Zr Zr O S S S Zr O S Zr O O Zr Zr O S S S Zr O S Zr O O Zr Zr O S S S Zr O S Zr O O Zr Zr O S S S Zr O S Zr O O Zr Zr O S S S Zr O S Zr O O Zr Zr O S S S Zr O S Zr O O Zr Zr O S S Mg Se Mg Se Mg Se Mg Se Mg Se Mg Se Mg Se Mg Se Mg Se Mg Se Mg Se Mg Se Mg Se Mg Se Mg Se Mg Se Mg Se Mg Se Mg Se Mg Se Mg Se Mg Se Mg Se Mg Se Mg Se Mg Se Mg Se Mg Se Mg Se Mg Se Mg Se Mg Se Mg Se Mg Se Mg Se Mg Se Mg Se Mg Se Mg Se Mg Se Mg Se Mg Se", "substrate_atoms": 120, "positions_from_the_learned_potential_A": [[-0.58, 6.31, 6.67], [-0.98, 0.52, 7.69], [-3.36, 5.16, 7.45], [-5.43, 2.59, 7.17], [-1.86, 4.04, 8.01], [-2.5, 1.99, 7.99], [-5.07, 8.05, 8.72], [-4.64, 5.97, 8.72], [-3.89, 1.51, 9.42], [-0.54, 4.8, 9.38], [-2.39, 7.42, 9.47], [-3.32, 4.02, 10.11], [-0.5, 2.03, 10.72], [-1.0, 4.63, 11.43], [-3.4, 1.27, 11.44], [-5.23, 6.72, 11.43], [-1.83, 0.0, 12.0], [-2.31, 6.05, 12.2], [-5.17, 4.04, 12.69], [-4.69, 2.02, 12.88], [-3.88, 5.48, 13.45], [-0.54, 0.76, 13.45], [-2.38, 3.37, 13.45], [-3.33, 0.0, 14.12], [-0.47, 6.05, 14.8], [-1.02, 0.57, 15.47], [-3.39, 5.29, 15.47], [-5.24, 2.69, 15.47], [-1.83, 4.04, 16.04], [-2.31, 2.02, 16.23], [-5.17, 0.0, 16.72], [-4.69, 6.05, 16.91], [-3.88, 1.45, 17.49], [-0.54, 4.8, 17.49], [-2.38, 7.4, 17.49], [-3.33, 4.04, 18.16], [-0.47, 2.02, 18.84], [-1.02, 4.61, 19.5], [-3.39, 1.25, 19.5], [-5.24, 6.72, 19.5], [-1.83, 0.0, 20.08], [-2.31, 6.05, 20.27], [-5.17, 4.04, 20.76], [-4.67, 2.03, 20.92], [-3.87, 5.48, 21.5], [-0.56, 0.75, 21.56], [-2.36, 3.37, 21.56], [-3.33, 0.01, 22.22], [-0.48, 6.07, 22.94], [-1.06, 0.55, 23.58], [-3.39, 5.31, 23.53], [-5.2, 2.65, 23.49], [-1.78, 4.1, 24.2], [-2.23, 2.05, 24.43], [-5.33, 0.04, 24.91], [-4.76, 6.05, 24.91], [-3.96, 1.52, 25.47], [-0.44, 4.74, 25.65], [-2.67, 7.46, 25.73], [-3.5, 4.07, 26.08], [-6.29, 6.31, 6.67], [-6.69, 0.52, 7.69], [-9.07, 5.16, 7.45], [-11.14, 2.59, 7.17], [-7.57, 4.04, 8.01], [-8.2, 1.99, 7.99], [-10.78, 8.05, 8.72], [-10.35, 5.97, 8.72], [-9.59, 1.51, 9.42], [-6.25, 4.8, 9.38], [-8.1, 7.42, 9.47], [-9.03, 4.02, 10.11], [-6.21, 2.03, 10.72], [-6.71, 4.63, 11.43], [-9.11, 1.27, 11.44], [-10.94, 6.72, 11.43], [-7.54, 0.0, 12.0], [-8.02, 6.05, 12.2], [-10.88, 4.04, 12.69], [-10.39, 2.02, 12.88], [-9.58, 5.48, 13.45], [-6.25, 0.76, 13.45], [-8.09, 3.37, 13.45], [-9.03, 0.0, 14.12], [-6.18, 6.05, 14.8], [-6.73, 0.57, 15.47], [-9.1, 5.29, 15.47], [-10.94, 2.69, 15.47], [-7.54, 4.04, 16.04], [-8.02, 2.02, 16.23], [-10.88, 0.0, 16.72], [-10.39, 6.05, 16.91], [-9.58, 1.45, 17.49], [-6.25, 4.8, 17.49], [-8.09, 7.4, 17.49], [-9.03, 4.04, 18.16], [-6.18, 2.02, 18.84], [-6.73, 4.61, 19.5], [-9.1, 1.25, 19.5], [-10.94, 6.72, 19.5], [-7.54, 0.0, 20.08], [-8.02, 6.05, 20.27], [-10.88, 4.04, 20.76], [-10.41, 2.0, 20.93], [-9.6, 5.5, 21.49], [-6.25, 0.78, 21.49], [-8.11, 3.36, 21.48], [-9.07, 0.01, 22.21], [-6.18, 6.08, 22.78], [-6.73, 0.55, 23.49], [-9.13, 5.32, 23.5], [-10.93, 2.64, 23.54], [-7.53, 4.06, 23.98], [-7.93, 2.02, 24.27], [-11.05, 8.06, 25.04], [-10.36, 6.02, 25.03], [-9.55, 1.42, 25.4], [-6.28, 4.78, 25.39], [-8.13, 7.44, 25.57], [-9.01, 3.93, 26.07], [-7.69, 3.93, 44.32], [-9.59, 5.94, 44.53], [-9.59, 5.95, 41.81], [-7.69, 3.93, 41.71], [-7.69, 3.93, 39.05], [-9.59, 5.95, 39.05], [-9.59, 5.95, 36.35], [-7.69, 3.93, 36.35], [-7.69, 3.93, 33.64], [-9.59, 5.95, 33.64], [-9.63, 5.85, 30.86], [-7.68, 3.93, 30.87], [-0.09, 4.12, 27.59], [-9.84, 6.11, 28.19], [-3.89, 3.93, 44.32], [-5.79, 5.94, 44.53], [-5.79, 5.95, 41.81], [-3.89, 3.93, 41.71], [-3.89, 3.93, 39.05], [-5.79, 5.95, 39.05], [-5.79, 5.95, 36.35], [-3.89, 3.93, 36.35], [-3.89, 3.93, 33.64], [-5.79, 5.95, 33.64], [-5.83, 5.96, 30.9], [-3.95, 3.88, 31.01], [-6.85, 4.15, 27.19], [-5.65, 6.14, 28.2], [-0.08, 3.93, 44.32], [-1.98, 5.94, 44.53], [-1.98, 5.95, 41.81], [-0.08, 3.93, 41.71], [-0.08, 3.93, 39.05], [-1.98, 5.95, 39.05], [-1.98, 5.95, 36.35], [-0.08, 3.93, 36.35], [-0.08, 3.93, 33.64], [-1.98, 5.95, 33.64], [-1.89, 5.92, 31.06], [-0.06, 3.86, 30.99], [-3.7, 3.92, 28.48], [-1.91, 5.86, 28.55], [-7.69, 7.97, 44.32], [-9.59, 1.91, 44.53], [-9.59, 1.92, 41.81], [-7.69, 7.96, 41.71], [-7.69, 7.97, 39.05], [-9.59, 1.91, 39.05], [-9.59, 1.91, 36.35], [-7.69, 7.97, 36.35], [-7.69, 7.97, 33.64], [-9.59, 1.91, 33.64], [-9.57, 1.98, 30.93], [-7.71, 8.01, 30.84], [-0.23, 7.92, 28.48], [-9.83, 1.66, 28.05], [-3.89, 7.97, 44.32], [-5.79, 1.91, 44.53], [-5.79, 1.92, 41.81], [-3.89, 7.96, 41.71], [-3.89, 7.97, 39.05], [-5.79, 1.91, 39.05], [-5.79, 1.91, 36.35], [-3.89, 7.97, 36.35], [-3.89, 7.97, 33.64], [-5.79, 1.91, 33.64], [-5.84, 1.92, 30.93], [-3.92, 8.02, 30.96], [-7.76, 7.84, 28.11], [-5.68, 1.85, 27.77], [-0.08, 7.97, 44.32], [-1.98, 1.91, 44.53], [-1.98, 1.92, 41.81], [-0.08, 7.96, 41.71], [-0.08, 7.97, 39.05], [-1.98, 1.91, 39.05], [-1.98, 1.91, 36.35], [-0.08, 7.97, 36.35], [-0.08, 7.97, 33.64], [-1.98, 1.91, 33.64], [-1.96, 1.92, 30.92], [-0.05, 8.02, 31.06], [-3.61, 7.81, 28.34], [-1.96, 1.87, 28.17]], "relaxed_positions_A": [[-0.58, 6.31, 6.67], [-0.98, 0.52, 7.69], [-3.36, 5.16, 7.45], [-5.43, 2.59, 7.17], [-1.86, 4.04, 8.01], [-2.5, 1.99, 7.99], [-5.07, 8.05, 8.72], [-4.64, 5.97, 8.72], [-3.89, 1.51, 9.42], [-0.54, 4.8, 9.38], [-2.39, 7.42, 9.47], [-3.32, 4.02, 10.11], [-0.5, 2.03, 10.72], [-1.0, 4.63, 11.43], [-3.4, 1.27, 11.44], [-5.23, 6.72, 11.43], [-1.83, 0.0, 12.0], [-2.31, 6.05, 12.2], [-5.17, 4.04, 12.69], [-4.69, 2.02, 12.88], [-3.88, 5.48, 13.45], [-0.54, 0.76, 13.45], [-2.38, 3.37, 13.45], [-3.33, 0.0, 14.12], [-0.47, 6.05, 14.8], [-1.02, 0.57, 15.47], [-3.39, 5.29, 15.47], [-5.24, 2.69, 15.47], [-1.83, 4.04, 16.04], [-2.31, 2.02, 16.23], [-5.17, 0.0, 16.72], [-4.69, 6.05, 16.91], [-3.88, 1.45, 17.49], [-0.54, 4.8, 17.49], [-2.38, 7.4, 17.49], [-3.33, 4.04, 18.16], [-0.47, 2.02, 18.84], [-1.02, 4.61, 19.5], [-3.39, 1.25, 19.5], [-5.24, 6.72, 19.5], [-1.83, 0.0, 20.08], [-2.31, 6.05, 20.27], [-5.17, 4.04, 20.76], [-4.67, 2.03, 20.94], [-3.86, 5.47, 21.53], [-0.55, 0.75, 21.55], [-2.36, 3.37, 21.55], [-3.33, 0.01, 22.21], [-0.47, 6.06, 22.95], [-1.05, 0.54, 23.6], [-3.39, 5.31, 23.53], [-5.17, 2.65, 23.5], [-1.77, 4.1, 24.22], [-2.22, 2.05, 24.41], [-5.28, 0.03, 24.9], [-4.74, 6.04, 24.92], [-3.91, 1.5, 25.5], [-0.43, 4.73, 25.66], [-2.6, 7.44, 25.7], [-3.49, 4.06, 26.09], [-6.29, 6.31, 6.67], [-6.69, 0.52, 7.69], [-9.07, 5.16, 7.45], [-11.14, 2.59, 7.17], [-7.57, 4.04, 8.01], [-8.2, 1.99, 7.99], [-10.78, 8.05, 8.72], [-10.35, 5.97, 8.72], [-9.59, 1.51, 9.42], [-6.25, 4.8, 9.38], [-8.1, 7.42, 9.47], [-9.03, 4.02, 10.11], [-6.21, 2.03, 10.72], [-6.71, 4.63, 11.43], [-9.11, 1.27, 11.44], [-10.94, 6.72, 11.43], [-7.54, 0.0, 12.0], [-8.02, 6.05, 12.2], [-10.88, 4.04, 12.69], [-10.39, 2.02, 12.88], [-9.58, 5.48, 13.45], [-6.25, 0.76, 13.45], [-8.09, 3.37, 13.45], [-9.03, 0.0, 14.12], [-6.18, 6.05, 14.8], [-6.73, 0.57, 15.47], [-9.1, 5.29, 15.47], [-10.94, 2.69, 15.47], [-7.54, 4.04, 16.04], [-8.02, 2.02, 16.23], [-10.88, 0.0, 16.72], [-10.39, 6.05, 16.91], [-9.58, 1.45, 17.49], [-6.25, 4.8, 17.49], [-8.09, 7.4, 17.49], [-9.03, 4.04, 18.16], [-6.18, 2.02, 18.84], [-6.73, 4.61, 19.5], [-9.1, 1.25, 19.5], [-10.94, 6.72, 19.5], [-7.54, 0.0, 20.08], [-8.02, 6.05, 20.27], [-10.88, 4.04, 20.76], [-10.41, 2.0, 20.95], [-9.59, 5.49, 21.51], [-6.25, 0.77, 21.49], [-8.1, 3.36, 21.47], [-9.06, 0.01, 22.2], [-6.17, 6.08, 22.79], [-6.7, 0.54, 23.51], [-9.12, 5.31, 23.51], [-10.93, 2.64, 23.55], [-7.5, 4.05, 24.0], [-7.91, 2.0, 24.26], [-11.0, 8.06, 25.02], [-10.35, 6.0, 25.05], [-9.52, 1.42, 25.4], [-6.26, 4.77, 25.4], [-8.11, 7.43, 25.56], [-8.99, 3.92, 26.04], [-7.71, 3.92, 44.35], [-9.61, 5.93, 44.56], [-9.61, 5.94, 41.84], [-7.71, 3.92, 41.74], [-7.71, 3.92, 39.08], [-9.61, 5.94, 39.08], [-9.61, 5.94, 36.38], [-7.71, 3.92, 36.38], [-7.71, 3.92, 33.67], [-9.61, 5.94, 33.67], [-9.65, 5.85, 30.87], [-7.69, 3.93, 30.86], [-0.18, 4.13, 27.65], [-9.86, 6.09, 28.14], [-3.9, 3.92, 44.35], [-5.81, 5.93, 44.56], [-5.8, 5.94, 41.84], [-3.9, 3.92, 41.74], [-3.9, 3.92, 39.08], [-5.81, 5.94, 39.08], [-5.81, 5.94, 36.38], [-3.9, 3.92, 36.38], [-3.9, 3.92, 33.67], [-5.81, 5.94, 33.67], [-5.85, 5.95, 30.93], [-3.97, 3.87, 31.02], [-6.86, 4.15, 27.21], [-5.65, 6.14, 28.19], [-0.1, 3.92, 44.35], [-2.0, 5.93, 44.56], [-2.0, 5.94, 41.84], [-0.1, 3.92, 41.74], [-0.1, 3.92, 39.08], [-2.0, 5.94, 39.08], [-2.0, 5.94, 36.38], [-0.1, 3.92, 36.38], [-0.1, 3.92, 33.67], [-2.0, 5.94, 33.67], [-1.9, 5.89, 31.09], [-0.07, 3.85, 30.98], [-3.72, 3.94, 28.5], [-1.95, 5.88, 28.57], [-7.71, 7.96, 44.35], [-9.61, 1.9, 44.56], [-9.61, 1.91, 41.84], [-7.71, 7.96, 41.74], [-7.71, 7.96, 39.08], [-9.61, 1.91, 39.08], [-9.61, 1.91, 36.38], [-7.71, 7.96, 36.38], [-7.71, 7.96, 33.67], [-9.61, 1.91, 33.67], [-9.59, 1.97, 30.97], [-7.73, 8.0, 30.84], [-0.23, 7.9, 28.48], [-9.83, 1.66, 28.04], [-3.9, 7.96, 44.35], [-5.81, 1.9, 44.56], [-5.8, 1.91, 41.84], [-3.9, 7.96, 41.74], [-3.9, 7.96, 39.08], [-5.81, 1.91, 39.08], [-5.81, 1.91, 36.38], [-3.9, 7.96, 36.38], [-3.9, 7.96, 33.67], [-5.81, 1.91, 33.67], [-5.86, 1.92, 30.99], [-3.94, 8.03, 30.98], [-7.76, 7.84, 28.11], [-5.68, 1.84, 27.74], [-0.1, 7.96, 44.35], [-2.0, 1.9, 44.56], [-2.0, 1.91, 41.84], [-0.1, 7.96, 41.74], [-0.1, 7.96, 39.08], [-2.0, 1.91, 39.08], [-2.0, 1.91, 36.38], [-0.1, 7.96, 36.38], [-0.1, 7.96, 33.67], [-2.0, 1.91, 33.67], [-1.97, 1.92, 30.96], [-0.07, 8.01, 31.07], [-3.64, 7.82, 28.4], [-1.99, 1.86, 28.12]], "largest_force_eV_per_A": 0.011}, "notes_on_the_results": {"warnings": ["The joined cell has rearranged, moving an atom of Mg in MgSe by 1.4 Å, and another search could end elsewhere.", "The crystals have begun to react or mix, and the values include that. These atoms have lost at least half of their shortest bonds to their own crystal, and are bonded to the other: 1 Mg of MgSe (from Se to O)."]}, "run_times": ["structure search with the learned potential PET-MAD and D3 (204 atoms): 293 s on 16 vCPUs (AMD EPYC).", "r²SCAN+rVV10 potentials and edges of a bulk crystal in our DFT code, 2 runs (2 to 12 atoms): 5 s each on 16 vCPUs (AMD EPYC).", "HSE06 band edges of a bulk crystal in our DFT code, 2 runs (2 to 12 atoms): 6 to 12 s each on 16 vCPUs (AMD EPYC).", "r²SCAN+rVV10 relaxation of a slab in our DFT code, 3 runs (84 to 204 atoms): 52 to 715 s each on 16 vCPUs (AMD EPYC, Intel Xeon).", "r²SCAN+rVV10 single point of a slab in our DFT code, 3 runs (84 to 204 atoms): 45 to 352 s each on 16 vCPUs (AMD EPYC, Intel Xeon)."]}